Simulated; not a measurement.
{"formula": "BaNi6Ga4", "space_group": "P-6m2", "property": "plasma frequency and Fermi velocity", "method": {"name": "r²SCAN", "program": "The DFT code and BoltzTraP2 26.3.1", "known_error": "In our tests on 28 metals, its plasma frequencies missed the measured ones by 13% in the median and were mostly too high, most of all in the magnets Fe and FeSn, at 1.7 and 2.6 times the measured."}, "notes": ["BoltzTraP2 interpolated the bands from 273 irreducible k-points. The sums over the Fermi surface are at 300 K, without spin–orbit coupling. The plasma frequency is Drude's, unscreened. All electrons are taken to have one mean free path λ, which isn't calculated. Correlations that make electrons heavier are left out."], "structure": {"cell": {"a": 6.938, "c": 3.838}, "sites": [["Ba", "1a", 0, 0, 0], ["Ni", "3j", 0.5341, 0.4659, 0], ["Ni", "3k", 0.2122, 0.7878, 0.5], ["Ga", "1c", "1/3", "2/3", 0], ["Ga", "3k", 0.7951, 0.2049, 0.5]], "relaxed_in": "r²SCAN", "starting_structure": "a guess, made by putting other elements into a known structure and scaling its cell"}, "values": {"plasma_frequency_eV": 3.21, "rms_fermi_velocity_1e5_m_per_s": 3.01, "resistivity_times_mean_free_path_1e-16_ohm_m2": 17.4, "lowest_plasma_frequency_eV": 3.19, "highest_plasma_frequency_eV": 3.24, "resistivity_times_mean_free_path_along_best_axis_1e-16_ohm_m2": 15.8, "resistivity_times_mean_free_path_along_worst_axis_1e-16_ohm_m2": 18.4}, "ground_state": {"method": "r²SCAN", "program": "dft", "energy_above_hull_meV_per_atom": 140, "magnetic_order": "none"}, "notes_on_the_results": {"notes": ["The plasma frequency is 3.19 eV in the ab plane and 3.24 along c, with a root mean square of 3.21. On their own k-mesh, these sums have 0.63 states per eV and atom at the Fermi level.", "The resistivity times λ is 18.4 × 10⁻¹⁶ Ω m² in the ab plane and 15.8 along c, with a harmonic mean of 17.4."]}, "run_times": {"this_property": ["r²SCAN single point with band energies (11 atoms, 360 k-points, bands at 56 k-points): 43 s on 4 vCPUs (Intel Xeon).", "r²SCAN single point with band energies, 4 runs (11 atoms, 360 k-points): from 22 s (bands at 126 k-points) to 51 s (bands at 320 k-points) on 16 vCPUs, summing to 2.1 min.", "BoltzTraP2, band interpolation and Boltzmann transport, 3 runs (11 atoms, 6 bands): from 7 s (56 irreducible k-points) to 9 s (273 irreducible k-points) on 4 vCPUs (Intel Xeon), summing to 24 s.", "Together these used 39 vCPU-minutes."]}}